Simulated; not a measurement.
{"formula": "YBi3Ti3O12", "space_group": "Pc", "property": "band gap", "method": {"name": "HSE06, without phonons or spin–orbit coupling, but for the values that name the coupling", "program": "dft", "known_error": "In our tests on 25 oxides of early transition metals to which it gave 2 to 4 eV, HSE06 missed the measured gap, mostly an edge of absorption, by 0.4 eV on average, and was usually too wide."}, "notes": ["HSE06's band edges were sought on its k-mesh, at points where the ground state's bands lie at or near their edges, and where its own levels pointed to a narrower gap. So a place that symmetry doesn't fix is usually taken from those bands, and is only rough.", "The change that spin–orbit coupling makes to the gap is from HSE06 made self-consistent with it.", "Coordinates of k are in the reciprocal axes of the conventional cell."], "structure": {"cell": {"a": 16.981, "b": 5.341, "c": 5.407, "beta": 99.17}, "sites": [["Y", "2a", 0, 0.2353, 0.0138], ["Bi", "2a", 0.2657, 0.2334, 0.117], ["Bi", "2a", 0.5658, 0.2633, 0.2817], ["Bi", "2a", 0.7203, 0.2289, 0.8377], ["Ti", "2a", 0.1179, 0.2643, 0.6061], ["Ti", "2a", 0.3925, 0.2575, 0.7247], ["Ti", "2a", 0.8801, 0.2599, 0.4921], ["O", "2a", 0.0066, 0.3473, 0.6061], ["O", "2a", 0.0906, 0.0471, 0.3352], ["O", "2a", 0.1334, 0.4345, 0.9546], ["O", "2a", 0.231, 0.1793, 0.6987], ["O", "2a", 0.3555, 0.4947, 0.4575], ["O", "2a", 0.3662, 0.0168, -0.0103], ["O", "2a", 0.4947, 0.2818, 0.7749], ["O", "2a", 0.6378, 0.006, 0.0783], ["O", "2a", 0.6373, 0.493, 0.5761], ["O", "2a", 0.7748, 0.179, 0.4533], ["O", "2a", 0.8783, 0.4413, 0.817], ["O", "2a", 0.9173, 0.0414, 0.2515]], "relaxed_in": "r²SCAN", "starting_structure": "a guess, made by putting other elements into another crystal's structure, and relaxing or resizing it with learned potentials"}, "values": {"band_gap_eV": 3.88, "gap_type": "indirect", "valence_top_at": "near k = (0.22, 0.5, −0.43)", "conduction_bottom_at": "Γ", "least_direct_gap_eV": 4.01, "least_direct_gap_at": "zone-boundary point k = (0.5, 0, 0)", "band_gap_with_spin_orbit_eV": 3.58, "least_direct_gap_with_spin_orbit_eV": 3.74}, "ground_state": {"method": "r²SCAN", "program": "dft", "energy_above_hull_meV_per_atom": 0, "band_gap_eV": 2.85, "band_gap_with_spin_orbit_eV": 2.86, "magnetic_order": "none"}, "run_times": {"this_property": ["HSE06 single point with band energies (38 atoms, 30 k-points, bands at 7 k-points): 74 s on 32 vCPUs (AMD EPYC).", "HSE06 single point with band energies (38 atoms, 9 k-points, bands at 2 k-points): 47 s on 16 vCPUs (AMD EPYC).", "HSE06+SOC single point with band energies (38 atoms, 9 k-points, bands at 2 k-points): 3.0 min on 32 vCPUs (AMD EPYC).", "Together these used 2.4 vCPU-hours."]}}